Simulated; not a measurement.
{"series": "Adsorption of RuCp2 on amorphous HfO₂", "what_changes": "how the surface is ended", "about": "These values are gathered from the members' own records, and the series may have further members that aren't given here. A pair of members is compared in the methods that have both. The methods disagree on it if two put it in opposite orders, each by more than any stated margin, and it's otherwise too close to tell if one is within that margin. Signs are counted likewise. A percentage is null where the mean size is within the margin. Agreement between methods doesn't show that they're right.", "quantities": [{"quantity": "adsorption energy, in eV", "methods_and_checks": ["Plane-wave PAW DFT, with one adsorbate in a periodic slab's cell. A learned potential proposed the poses, r²SCAN+rVV10 relaxed the best, and the other functionals took its lowest structure, which they relaxed again on metals and left as it was elsewhere, so another form may be lower in them. Each value is for the lowest structure found in which the adsorbate stays whole, counted from the clean slab and the free adsorbate, and is negative for binding. A member that reacted in every start, or in effect in its lowest structure, is missing. Reactions weren't searched for and no barrier was calculated, so a member with no remark on a lower product may be only metastable too. Members can also differ in their cell, as each one's coverage shows, and unlike surfaces in their slab's thickness and in how fully they're ended."], "members": [{"member": "bare amorphous HfO₂", "note": "0.8 per nm²; C bonded to the surface's Hf at 2.66 Å; its class is unchecked against measurements", "r²SCAN+rVV10": -1.18, "rev-vdW-DF2": -0.94, "RPBE-D3": -0.89, "HSE06-D3": -1.27, "ωB97M-V": -1.22}, {"member": "amorphous HfO₂ with 6.7 F per nm²", "note": "0.8 per nm²; Ru bonded to the surface's Hf at 3.57 Å, reaching below the outermost atoms; counted from a metastable form of the clean slab; its class is unchecked against measurements", "r²SCAN+rVV10": -1.1, "rev-vdW-DF2": -0.83, "RPBE-D3": -1.02, "HSE06-D3": -1.27, "ωB97M-V": -1.19}, {"member": "amorphous HfO₂ with 6.7 OH per nm²", "note": "0.8 per nm²; no bond to the surface, reaching below the outermost atoms; its class is unchecked against measurements", "r²SCAN+rVV10": -1.05, "rev-vdW-DF2": -0.86, "RPBE-D3": -1.1, "HSE06-D3": -1.22, "ωB97M-V": -1.14}], "agreement": {"margin": 0.05, "all methods": {"on_each_member's_sign": {"agree": 3, "disagree": 0}, "on_each_pair's_order": {"agree": 0, "disagree": 2, "too_close_to_tell": 1}}, "rev-vdW-DF2 against r²SCAN+rVV10": {"on_each_member's_sign": {"agree": 3, "disagree": 0}, "on_each_pair's_order": {"agree": 2, "disagree": 0, "too_close_to_tell": 1}, "mean_difference": 0.233, "mean_absolute_difference_as_percent_of_the_mean_size": 21.0, "mean_absolute_difference_in_changes_between_members_as_percent_of_their_mean_size": 61.5}, "RPBE-D3 against r²SCAN+rVV10": {"on_each_member's_sign": {"agree": 3, "disagree": 0}, "on_each_pair's_order": {"agree": 0, "disagree": 2, "too_close_to_tell": 1}, "mean_difference": 0.107, "mean_absolute_difference_as_percent_of_the_mean_size": 12.6, "mean_absolute_difference_in_changes_between_members_as_percent_of_their_mean_size": 261.5}, "HSE06-D3 against r²SCAN+rVV10": {"on_each_member's_sign": {"agree": 3, "disagree": 0}, "on_each_pair's_order": {"agree": 0, "disagree": 0, "too_close_to_tell": 3}, "mean_difference": -0.143, "mean_absolute_difference_as_percent_of_the_mean_size": 12.9, "mean_absolute_difference_in_changes_between_members_as_percent_of_their_mean_size": 61.5}, "ωB97M-V against r²SCAN+rVV10": {"on_each_member's_sign": {"agree": 3, "disagree": 0}, "on_each_pair's_order": {"agree": 1, "disagree": 0, "too_close_to_tell": 2}, "mean_difference": -0.0733, "mean_absolute_difference_as_percent_of_the_mean_size": 6.6, "mean_absolute_difference_in_changes_between_members_as_percent_of_their_mean_size": 38.5}}}]}